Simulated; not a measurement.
{"material": "I4/m Hf₅Te₄(100) on P2₁/m HfSe₃(001)", "family": "metals on semiconductors and insulators", "design": {"substrate": "HfSe3", "film": "Hf5Te4", "fit": 1}, "method": "One abrupt interface between two stoichiometric slabs in vacuum, at 0 K, with the film strained to the substrate. Each crystal was relaxed beforehand in r²SCAN+rVV10 in VASP. The learned potential PET-MAD ranked its faces and endings, and with D3 chose the arrangement, and but for a ferromagnet set the film's thinning and inner displacements and each slab's far face, which DFT holds as they are. r²SCAN+rVV10 in our DFT code (PAW, 480 eV, dipole correction) relaxed up to 6 Å on each side of the interface, and the same atoms of each slab alone, for up to three pairs of endings. The values are those of the pair with the highest work of separation less what its two cuts cost in the potential. Band edges are those of the unstrained bulk crystals in HSE06, plus any spin–orbit shift from r²SCAN in VASP, lined up by the atoms' potentials in each slab's middle, and followed to the interface along any field there.", "check_against_measurements": {"summary": "The barriers were compared with published measurements on 249 pairs, whatever face was measured and with a pair's two barriers related by its measured gap, and were 0.45 eV off for electrons and 0.53 for holes (root mean square), with the largest misses on wide gaps. Their differences between two substrates under one metal beat predicting none, though for electrons only narrowly without the gaps of over 5 eV, but those between two metals on one substrate didn't: they were 0.44 eV off against 0.38, though 70% of those measured at 0.2 eV or more had the right sign. The works were compared with those of 62 pairs, mostly from liquid drops on ceramics or glass and then raised by 28% (the median by which the solid metals' calculated surface energies exceed their liquids' measured surface tensions), and were 0.76 J/m² too high on average, most of all on nitrides, SiC and diamond, and their differences were worse than predicting none (1.04 against 0.54 J/m²). The dipole is unchecked. Where two metals' barriers were calculated to differ by 0.65 eV or more, the measured difference was typically a third of that, so a ranking of metals is the calculation's, and may not hold in real contacts. The 25 electron barriers that were calculated at 0.6 eV or less, with 1.5 eV or more for holes, were 0.5 eV too low on average. About a fifth of the library was added after this comparison: most of its magnets, ordered alloys and semimetals, every crystal of over 24 atoms, and those with Pr, Nd or a noble gas. Eleven electron barriers with those metals, seven of them Cr's, were then 0.77 eV off, or 0.43 without Cr on BN, which was 2.2 eV too low. Three more were stopped unfinished.", "properties": {"electron barrier": {"bar": "missed, with an error in a change of substrate of 0.63 eV, against a bar of 0.40 and 1.31 for predicting no change", "least_change_taken_as_resolved": "0.65 eV"}, "hole barrier": {"bar": "missed, with an error in a change of substrate of 0.80 eV, against a bar of 0.40 and 1.71 for predicting no change", "least_change_taken_as_resolved": "0.8 eV"}}, "failed": {"a barrier's change between two metals on one substrate": "an error of 0.44 eV, against a bar of 0.40 and 0.38 for predicting no change", "work of separation": "an error in a change of 1.04 J/m², against a bar of 0.45 and 0.54 for predicting no change"}}, "known_limit": "Against measurements of liquid metals on crystals with a gap, this method's works of separation did worse than predicting no change. They are those of ideal, clean faces, and can be many times the measured ones, above all on diamond, SiC and nitrides.", "warnings": ["Nothing tests whether the two crystals would react, or whether this interface could be grown. Other faces, endings or oxygen contents can give very different values."], "caution": "Some of these results are doubtful; see the notes after them.", "substrate": {"formula": "HfSe3", "space_group": "P2_1/m", "lattice_lengths_A": [5.377, 3.723, 9.495], "face": "(001)", "cells_in_the_ending": 1, "outer_planes_before_relaxing": "Se₂, Hf at 1.6 Å, Se at 2.6 Å", "hse06_gap_eV": 0.83, "spin_orbit_coupling_included": true, "bare_ionisation_energy_eV": 5.64, "bare_electron_affinity_eV": 4.81}, "film": {"formula": "Hf5Te4", "space_group": "I4/m", "lattice_lengths_A": [10.664, 10.664, 3.773], "face": "(100)", "cells_in_the_ending": 1, "outer_planes_before_relaxing": "Te, Hf at 1.0 Å, Hf at 1.6 Å, Te at 2.5 Å", "bare_work_function_eV": 3.4}, "fit": "1 cell of Hf₅Te₄(100) on 2 of HfSe₃(001), with [001] along [010], in 40.0 Å² and 75 atoms; the film is strained by +0.8% and −1.3% in the plane and +0.0% along its normal", "values": {"electron_barrier_eV": 0.26, "hole_barrier_eV": 0.57, "work_of_separation_J_per_m2": 0.67, "shortest_distance_across_A": 2.64, "interface_dipole_eV": -1.67}, "standard_errors": {"electron_barrier_eV": 0.2, "hole_barrier_eV": 0.2}, "definitions": {"electron_barrier_eV": "The substrate's conduction edge less the Fermi level.", "hole_barrier_eV": "The Fermi level less the substrate's valence edge.", "work_of_separation_J_per_m2": "The energy to part the interface into two relaxed slabs, with the film still strained.", "shortest_distance_across_A": "The shortest distance between an atom of the substrate and one of the film.", "interface_dipole_eV": "How far joining raises the film's levels against the substrate's, from where a common vacuum level puts them.", "standard_errors": "Rough allowances for tied endings, a field in a slab or charge in r²SCAN's bands. They aren't statistical, and leave out the method's own error."}, "search": ["the learned potential PET-MAD, with D3's dispersion, relaxed 32 placings, and has a work of separation of 0.73 J/m² for this one", "HfSe₃ ends, before relaxing and in one cell of its face, in Se₂, Hf at 1.6 Å, Se at 2.6 Å", "Hf₅Te₄ ends, before relaxing and in one cell of its face, in Te, Hf at 1.0 Å, Hf at 1.6 Å, Te at 2.5 Å"], "other_endings": [], "bonding": "shortest distance across 2.64 Å (Hf–Se, the film's atom first); contacts within 1.17 times their covalent radii and 0.7 Å of both atoms' shortest: Hf–Se 5.0 per nm² at 2.64–2.70 Å", "structure": {"cell_A": [[3.723, 0.0, 0.0], [0.0, 10.753, 0.0], [0.0, 0.0, 57.6]], "symbols": "Se Se Hf Se Se Hf Se Se Se Se Hf Se Se Hf Se Se Se Se Hf Se Se Hf Se Se Se Se Hf Se Se Hf Se Se Se Se Hf Se Se Hf Se Se Se Se Hf Se Se Hf Se Se Te Hf Hf Te Hf Te Hf Hf Te Te Hf Hf Te Hf Te Hf Hf Te Te Hf Hf Te Hf Te Hf Hf Te", "substrate_atoms": 48, "positions_from_the_learned_potential_A": [[0.93, 5.16, 7.04], [0.92, 2.14, 7.06], [2.79, 0.96, 8.66], [2.79, 3.65, 9.65], [0.93, 0.96, 10.63], [0.93, 3.65, 11.62], [2.79, 2.45, 13.22], [2.79, 4.82, 13.25], [0.93, 1.01, 16.46], [0.93, 3.38, 16.49], [2.79, 2.18, 18.09], [2.79, 4.88, 19.07], [0.93, 2.18, 20.06], [0.93, 4.88, 21.04], [2.79, 3.68, 22.63], [2.79, 0.67, 22.67], [0.93, 2.24, 25.88], [0.93, 4.61, 25.91], [2.79, 3.42, 27.51], [2.8, 0.77, 28.52], [0.93, 3.44, 29.49], [0.93, 0.88, 30.5], [2.8, 4.84, 32.19], [2.8, 2.17, 32.21], [0.93, 10.54, 7.04], [0.92, 7.52, 7.06], [2.79, 6.34, 8.66], [2.79, 9.03, 9.65], [0.93, 6.33, 10.63], [0.93, 9.02, 11.62], [2.79, 7.83, 13.22], [2.79, 10.19, 13.25], [0.93, 6.39, 16.46], [0.93, 8.75, 16.49], [2.79, 7.56, 18.09], [2.79, 10.25, 19.07], [0.93, 7.56, 20.06], [0.93, 10.25, 21.04], [2.79, 9.06, 22.63], [2.79, 6.05, 22.67], [0.93, 7.62, 25.88], [0.93, 9.99, 25.91], [2.79, 8.79, 27.51], [2.8, 6.09, 28.52], [0.93, 8.78, 29.43], [0.93, 6.04, 30.51], [2.79, 10.14, 31.75], [2.8, 7.33, 31.98], [0.93, 10.27, 50.56], [2.79, 8.46, 49.31], [2.79, 0.76, 48.72], [0.93, 6.63, 48.08], [0.93, 9.69, 47.4], [0.93, 2.07, 46.97], [2.8, 7.61, 46.03], [2.79, 0.4, 45.43], [2.8, 4.85, 45.17], [0.93, 9.15, 44.4], [0.94, 2.9, 44.17], [0.94, 6.36, 43.56], [2.8, 1.26, 42.68], [2.8, 4.31, 42.13], [2.8, 7.35, 41.59], [0.94, 2.26, 40.7], [0.93, 5.71, 40.09], [0.94, 10.22, 39.86], [2.8, 3.75, 39.08], [2.8, 8.23, 38.83], [2.8, 0.99, 38.17], [0.94, 6.49, 37.35], [0.94, 9.72, 36.89], [0.94, 1.92, 36.02], [2.8, 7.75, 35.62], [2.8, 0.44, 34.31], [0.94, 9.08, 34.06]], "relaxed_positions_A": [[0.93, 5.16, 7.04], [0.92, 2.14, 7.06], [2.79, 0.96, 8.66], [2.79, 3.65, 9.65], [0.93, 0.96, 10.63], [0.93, 3.65, 11.62], [2.79, 2.45, 13.22], [2.79, 4.82, 13.25], [0.93, 1.01, 16.46], [0.93, 3.38, 16.49], [2.79, 2.18, 18.09], [2.79, 4.88, 19.07], [0.93, 2.18, 20.06], [0.93, 4.88, 21.04], [2.79, 3.68, 22.63], [2.79, 0.67, 22.67], [0.93, 2.24, 25.88], [0.93, 4.61, 25.91], [2.79, 3.42, 27.51], [2.79, 0.76, 28.5], [0.93, 3.44, 29.49], [0.93, 0.86, 30.48], [2.79, 4.85, 32.22], [2.79, 2.19, 32.16], [0.93, 10.54, 7.04], [0.92, 7.52, 7.06], [2.79, 6.34, 8.66], [2.79, 9.03, 9.65], [0.93, 6.33, 10.63], [0.93, 9.02, 11.62], [2.79, 7.83, 13.22], [2.79, 10.19, 13.25], [0.93, 6.39, 16.46], [0.93, 8.75, 16.49], [2.79, 7.56, 18.09], [2.79, 10.25, 19.07], [0.93, 7.56, 20.06], [0.93, 10.25, 21.04], [2.79, 9.06, 22.63], [2.79, 6.05, 22.67], [0.93, 7.62, 25.88], [0.93, 9.99, 25.91], [2.79, 8.79, 27.51], [2.79, 6.09, 28.54], [0.93, 8.78, 29.43], [0.93, 6.05, 30.54], [2.79, 10.12, 31.71], [2.79, 7.32, 32.01], [0.93, 10.22, 50.57], [2.79, 8.41, 49.32], [2.79, 0.71, 48.73], [0.93, 6.58, 48.1], [0.93, 9.63, 47.41], [0.93, 2.02, 46.98], [2.79, 7.56, 46.05], [2.79, 0.35, 45.44], [2.8, 4.8, 45.18], [0.93, 9.1, 44.41], [0.93, 2.85, 44.18], [0.94, 6.31, 43.58], [2.79, 1.21, 42.69], [2.79, 4.26, 42.14], [2.79, 7.3, 41.6], [0.93, 2.21, 40.71], [0.93, 5.66, 40.1], [0.94, 10.17, 39.88], [2.79, 3.69, 39.06], [2.8, 8.15, 38.88], [2.8, 0.93, 38.17], [0.93, 6.5, 37.36], [0.93, 9.7, 36.92], [0.93, 1.89, 35.99], [2.79, 7.76, 35.59], [2.79, 0.49, 34.17], [0.93, 9.13, 34.08]], "largest_force_eV_per_A": 0.024}, "notes_on_the_results": {"warnings": ["The Fermi level has reached r²SCAN's own conduction band, whose carriers hold it back, so the barriers are less sure. The edges are read just behind the relaxed atoms."]}, "run_times": ["structure search with the learned potential PET-MAD and D3 (75 atoms): 118 s on 16 vCPUs (AMD EPYC).", "r²SCAN+rVV10 potentials and edges of a bulk crystal in our DFT code (8 atoms): 6 s on 16 vCPUs (AMD EPYC).", "HSE06 band edges of a bulk crystal in our DFT code (8 atoms): 15 s on 16 vCPUs (AMD EPYC).", "r²SCAN+rVV10 relaxation of a slab in our DFT code, 3 runs (27 to 75 atoms): 39 to 249 s each on 16 vCPUs (AMD EPYC).", "r²SCAN+rVV10 single point of a slab in our DFT code, 3 runs (27 to 75 atoms): 62 to 370 s each on 16 vCPUs (AMD EPYC, Intel Xeon)."]}